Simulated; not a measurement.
{"property": "cleavage", "host": "AlN", "host_structure": "zinc-blende", "plane": "(1 0 0)", "series": ["The cleavage of zinc-blende AlN", "The cleavage of zinc-blende crystals on (1 0 0)"], "definition": "The work of separation is the energy to part the crystal at a cut, per unit area, and so is the sum of the two new faces' energies. The rigid one moves the two sides apart with no atom relaxed, and the traction is its slope with the opening. The cut is the one with the lowest relaxed work that was found in the plane's own cell, and the lowest work also counts any wider cell that was searched. Griffith's toughness is the stress intensity at which a sharp mode-I crack on this plane releases the lowest work, by anisotropic elasticity in plane strain. It is given as a range over the directions of the crack's front. It leaves out lattice trapping and plastic flow, so a ductile metal's real toughness is far higher. The z axis is the plane's normal, so a slab's upper face is (1 0 0).", "method": "r²SCAN in VASP 6.6.1 (a patched build), on 18 atoms that are 19.7 Å thick, in a cell of 3.09 × 3.09 Å, with about 12.5 Å of vacuum once they're apart. The learned potential PET-MAD ranked 1 cut of the plane's own cell, and searched the lowest for other forms, in 58 relaxations from shakes and bursts of heat. It searched 3 doubled cells and the 2×2 one likewise, for reconstructions and stepped cuts, in 6304 more. r²SCAN then relaxed the starts that are listed, and every value and structure here is DFT's. No atom was added or removed, and a reconstruction of a longer period would be missed. Forms in which N or O pairs as in a molecule were left out, where there was any other. Proposed forms in which a layer peels off were left out, since in a metastable crystal they begin another phase. So were clean faces on which the search's heat or hard shakes had put an atom on another element's site, or sunk one metal below another, which takes diffusion. The slab's middle, with 4 of its atoms, was held as in the crystal. The rest was relaxed on 64 k-points, and the energy is on 144 k-points, with Gaussian smearing of 0.1 eV and, where its faces differ, a dipole correction. A relaxation had that only if the slab has a gap and its two vacuum levels differ by over 1 eV. The closed cell has the same points in the plane, and its cut was opened by lengthening its third vector, with fewer points along that as it opens. All values are from plane waves to 600 eV and the PAW datasets Al and N_GW_new. Stresses were corrected for the basis's Pulay stress. Moments, parallel on each face, were tried on the atoms that lose bonds, in the rigid cut and in any low slab with a gap under 0.6 eV. A magnetic state is given if it's over 4 meV lower, so where moments are just setting in, a traction can be too high by a few per cent of the peak. PBEsol and r²SCAN+rVV10 repeated the key energies, and the traction at r²SCAN's peak, as single points on its structures, strained to their own lattices, but for r²SCAN+rVV10, which is on r²SCAN's. HSE06 repeated the relaxed work on the unstrained structures and 25 k-points, with r²SCAN's change to the finer mesh added. The other functionals had the starting moments of r²SCAN's magnetic states, and tried no others. Bader's charges are from critic2. Neighbours are listed out to 2.31 Å, or to 1.22 times the nearest one's distance if that is more, and gaps are those on the k-mesh. There is no spin–orbit coupling, zero-point motion or temperature.", "known_errors": "On the cases calculated so far, the main method missed its check against published measurements, most of them taken from abstracts or at second hand: Griffith's toughness was off by 31% (0.18 MPa√m) at the median of 37 measured planes of brittle crystals, and too low in 25, and the order was right in 92% of the pairs whose measurements differ by over 30%. The plane of lowest toughness was one that is seen to cleave most readily in 36 of 47 crystals. In a sample of planes, a finer k-mesh or a thicker slab moved the work by under 1%, but by 3% where a face reconstructs deeply. Single points in a second code, our DFT code, on the same structures gave most works within 2%, and all within about 4%. With dispersion a slab still attracts its images: twice the vacuum raised such functionals' works by up to 0.013 J/m², which is 3% of a layered crystal's. A harder search of the wider cells was then added wherever a wider form competes, except in metallic elements, but such a plane may have a still lower one. The traction is that of the cut of the lowest rigid work, and on the learned potential another cut's peak is over 10% lower in 4% of planes.", "doubts": ["Some of these results are doubtful; see the notes after them."], "rigid_work_of_separation_J_per_m2": {"r2SCAN": 11.72, "PBEsol": 11.52, "r2SCAN+rVV10": 12.14}, "relaxed_work_of_separation_J_per_m2": {"r2SCAN": 11.37, "PBEsol": 11.19, "r2SCAN+rVV10": 11.73, "HSE06": 11.34}, "relaxed_work_of_separation_in_a_wider_cell_J_per_m2": {"r2SCAN": 7.96, "PBEsol": 7.56, "r2SCAN+rVV10": 8.4, "HSE06": 7.69}, "agreement_on_the_lowest_work": "The methods span 0.84 J/m², or 11% of their mean size.", "peak_traction_GPa": {"r2SCAN": 91.8, "PBEsol": 82.8, "r2SCAN+rVV10": 92.2}, "agreement_on_the_traction": "The methods span 9.4 GPa, or 11% of their mean size.", "opening_at_the_peak_r2SCAN_ang": 0.66, "Griffith_toughness_r2SCAN_MPa_sqrt_m": [1.57, 1.64], "stiffness_along_the_normal_r2SCAN_GPa": 310, "cut": {"bonds_broken_in_the_cell": "2 Al–N of 1.89 Å", "outermost_atoms": "1 N on the upper face and 1 Al on the lower", "gap_between_its_atomic_planes_ang": 1.09, "bonds_broken_per_nm2": 21.0, "rigid_work_per_broken_bond_r2SCAN_eV": 3.49}, "perfect_crystal_r2SCAN": {"space_group": "F-43m (216)", "conventional_cell_to_which_the_indices_refer": {"a_ang": 4.367}, "gap_eV": 3.93, "atoms": [{"element": "Al", "neighbours_ang": "4 N at 1.891", "bader_charge_e": 2.4}, {"element": "N", "neighbours_ang": "4 Al at 1.891", "bader_charge_e": -2.4}]}, "rigid_opening_r2SCAN": {"columns": ["opening_ang", "energy_J_per_m2", "traction_GPa", "gap_eV", "largest_moment_muB"], "rows": ["0 | 0.0 | -0.03 | 3.93 | –", "0.15 | 0.271 | 35.0 | 3.45 | –", "0.3 | 1.011 | 62.2 | 2.34 | –", "0.45 | 2.094 | 80.7 | 1.24 | –", "0.6 | 3.39 | 90.8 | 0.26 | –", "0.66 | 3.94 | 91.8 | 0.0 | –", "0.8 | 5.204 | 87.7 | 0.0 | –", "1.05 | 7.189 | 70.9 | 0.0 | 0.23", "1.4 | 9.183 | 42.0 | 0.0 | 0.58", "1.9 | 10.412 | 14.4 | 0.0 | 0.85", "2.6 | 11.17 | 7.47 | 0.0 | 0.89", "3.6 | 11.582 | 1.06 | 0.0 | 0.92", "apart | 11.722 | – | 0.0 | 0.97"]}, "starts_on_the_coarser_mesh_r2SCAN": [{"start": "the rigid cut", "work_J_per_m2": 12.31}, {"start": "a trial of moments", "work_J_per_m2": 11.47}, {"start": "a shake of the best", "work_J_per_m2": 11.37, "ended": "as the one given"}, {"start": "the potential's lowest", "cells": 4, "cut": "another, which is stepped", "work_J_per_m2": 7.96, "ended": "as the one given"}, {"start": "the potential's lowest", "cells": 2, "cut": "another, which is stepped", "work_J_per_m2": 8.22}, {"start": "the potential's lowest", "cells": 2, "work_J_per_m2": 9.29}, {"start": "a trial of moments", "cells": 2, "work_J_per_m2": 8.9}, {"start": "the potential's lowest", "cells": 4, "cut": "another, which is stepped", "work_J_per_m2": 8.43}, {"start": "a shake of the best", "cells": 4, "cut": "another, which is stepped", "work_J_per_m2": 7.96}], "relaxed_slab_r2SCAN": {"slab_gap_eV": 0.0, "work_function_eV": {"upper_face": 6.95, "lower_face": 5.16}, "moment_muB_per_cell": 1.94, "outermost_atoms_of_the_upper_face": [{"element": "N", "depth_ang": 0.0, "moved_outwards_ang": -0.15, "moved_sideways_ang": 0.21, "neighbours_ang": "2 Al at 1.814", "bader_charge_e": -1.27, "moment_muB": 0.97}, {"element": "Al", "depth_ang": 0.93, "moved_outwards_ang": 0.02, "moved_sideways_ang": 0.0, "neighbours_ang": "2 N at 1.814, 1 N at 1.902, 1 N at 1.916", "bader_charge_e": 2.4, "moment_muB": -0.01}, {"element": "N", "depth_ang": 2.05, "moved_outwards_ang": -0.01, "moved_sideways_ang": 0.0, "neighbours_ang": "2 Al at 1.882, 1 Al at 1.902, 1 Al at 1.916", "bader_charge_e": -2.35, "moment_muB": 0.09}], "outermost_atoms_of_the_lower_face": [{"element": "Al", "depth_ang": 0.0, "moved_outwards_ang": 0.01, "moved_sideways_ang": 0.0, "neighbours_ang": "2 N at 1.901", "bader_charge_e": 1.26, "moment_muB": 0.09}, {"element": "N", "depth_ang": 1.11, "moved_outwards_ang": 0.0, "moved_sideways_ang": 0.0, "neighbours_ang": "4 Al at 1.897", "bader_charge_e": -2.45, "moment_muB": 0.06}, {"element": "Al", "depth_ang": 2.21, "moved_outwards_ang": -0.01, "moved_sideways_ang": 0.0, "neighbours_ang": "4 N at 1.889", "bader_charge_e": 2.4, "moment_muB": 0.0}], "structure": {"cell_ang": [[3.088, 0.0, 0.0], [0.0, 3.088, 0.0], [0.0, 0.0, 31.1]], "atoms_ang": ["Al 1.544 1.544 6.237", "N 0.000 1.544 7.345", "Al 3.087 3.088 8.442", "N 1.544 3.088 9.523", "Al 4.631 4.632 10.627", "N 3.087 4.632 11.707", "Al 6.175 6.176 12.810", "N 4.631 6.176 13.892", "Al 7.719 7.720 14.984", "N 6.175 7.720 16.076", "Al 9.263 9.264 17.167", "N 7.719 9.264 18.248", "Al 10.807 10.808 19.351", "N 9.263 10.808 20.432", "Al 12.351 12.351 21.536", "N 10.807 12.356 22.611", "Al 13.895 13.891 23.734", "N 12.351 14.108 24.662"]}}, "slab_in_the_wider_cell_r2SCAN": {"cell": "6.18 × 6.18 Å", "sort": "a stepped cut, which shares the atoms otherwise between the sides", "slab_gap_eV": 1.26, "ionisation_energy_of_the_highest_filled_level_which_may_be_a_surface_state_eV": 5.06, "outermost_atoms_of_either_face": [{"element": "Al", "depth_ang": 0.0, "neighbours_ang": "1 N at 1.780, 2 N at 1.817", "bader_charge_e": 2.34}, {"element": "N", "depth_ang": 0.15, "neighbours_ang": "1 Al at 1.789, 2 Al at 1.817", "bader_charge_e": -2.34}, {"element": "N", "depth_ang": 0.74, "neighbours_ang": "1 Al at 1.780, 2 Al at 1.802", "bader_charge_e": -2.32}, {"element": "Al", "depth_ang": 1.66, "neighbours_ang": "2 N at 1.802, 1 N at 1.954, 1 N at 2.040", "bader_charge_e": 2.41}, {"element": "Al", "depth_ang": 1.89, "neighbours_ang": "1 N at 1.789, 1 N at 1.833, 1 N at 1.850", "bader_charge_e": 2.3}], "structure": {"cell_ang": [[6.176, 0.0, 0.0], [0.0, 6.176, 0.0], [0.0, 0.0, 32.2]], "atoms_ang": ["Al 1.354 1.543 6.612", "Al 3.105 6.175 8.270", "Al 6.198 3.087 8.505", "Al 7.530 4.631 6.612", "N 0.407 -0.001 6.758", "N 0.407 3.087 6.758", "N 2.974 1.543 7.350", "N 2.974 4.631 7.350", "Al 3.105 3.087 8.270", "Al 4.629 7.719 10.601", "Al 7.722 4.631 10.634", "Al 6.198 6.175 8.505", "N 1.534 3.087 9.572", "N 1.534 6.175 9.572", "N 4.643 3.087 9.476", "N 4.643 6.175 9.476", "Al 4.629 4.631 10.601", "Al 6.170 9.263 12.800", "Al 9.269 6.175 12.800", "Al 7.722 7.719 10.634", "N 3.100 4.631 11.703", "N 3.100 7.719 11.703", "N 6.161 4.631 11.713", "N 6.161 7.719 11.713", "Al 6.170 6.175 12.800", "Al 7.719 10.807 14.984", "Al 10.807 7.719 14.984", "Al 9.269 9.263 12.800", "N 4.632 6.175 13.892", "N 4.632 9.263 13.892", "N 7.719 6.175 13.892", "N 7.719 9.263 13.892", "Al 7.719 7.719 14.984", "Al 9.263 12.351 17.167", "Al 12.351 9.263 17.167", "Al 10.807 10.807 14.984", "N 6.175 7.719 16.076", "N 6.175 10.807 16.076", "N 9.263 7.719 16.076", "N 9.263 10.807 16.076", "Al 9.263 9.263 17.167", "Al 10.808 13.900 19.351", "Al 13.895 10.802 19.351", "Al 12.351 12.351 17.167", "N 7.719 9.263 18.259", "N 7.719 12.351 18.259", "N 10.807 9.263 18.259", "N 10.807 12.351 18.259", "Al 10.808 10.802 19.351", "Al 12.352 15.442 21.550", "Al 15.439 12.349 21.517", "Al 13.895 13.900 19.351", "N 9.264 10.794 20.448", "N 9.264 13.909 20.438", "N 12.351 10.794 20.448", "N 12.351 13.909 20.438", "Al 12.352 12.349 21.517", "Al 13.896 16.966 23.881", "Al 16.984 13.873 23.646", "Al 15.440 15.442 21.550", "N 10.808 12.361 22.579", "N 10.808 15.428 22.675", "N 13.896 12.361 22.579", "N 13.896 15.428 22.675", "Al 13.896 13.873 23.646", "Al 15.440 18.717 25.540", "Al 18.527 12.541 25.540", "Al 16.983 16.966 23.881", "N 13.896 13.488 25.393", "N 12.352 17.097 24.801", "N 16.984 13.488 25.393", "N 15.439 17.097 24.801"]}}, "notes_on_the_results": {"doubts": ["HSE06 ended with another total moment than r²SCAN's, so its value may be another state's.", "The narrow slab relaxed without the dipole correction, though its faces' levels differ by 1.8 eV. With it its ions would move a little, and those levels with them.", "The cut's two faces differ, and charge or a field can pass between them through so thin a slab. The work may then depend on its thickness. The rigid cut has no gap, as is usual for a polar cut, whose work may be much lower with a stepped cut in a larger cell than was searched."]}, "run_times": ["r²SCAN relaxation of the crystal, in VASP (2 atoms): 130 s on 16 vCPUs (AMD EPYC).", "a search of cuts and their faces on the learned potential PET-MAD (18 atoms): 134 s on 16 vCPUs (AMD EPYC).", "r²SCAN relaxation of a slab, in VASP, 2 runs (18 atoms): 332 to 438 s each on 16 vCPUs (AMD EPYC, Intel Xeon).", "r²SCAN relaxation of a slab, from a shake, in VASP (18 atoms): 1,435 s on 16 vCPUs (AMD EPYC).", "r²SCAN single point of the closed cell, in VASP, 2 runs (18 atoms): 42 to 132 s each on 16 vCPUs (AMD EPYC, Intel Xeon).", "r²SCAN single point of a slab, in VASP, 3 runs (18 atoms): 185 to 1,134 s each on 16 vCPUs (AMD EPYC).", "r²SCAN single point of a partly opened cut, in VASP, 11 runs (18 atoms): 271 to 3,150 s each on 16 vCPUs (AMD EPYC, Intel Xeon).", "PBEsol relaxation of the crystal, in VASP (2 atoms): 18 s on 16 vCPUs (AMD EPYC).", "PBEsol single point of the closed cell, in VASP (18 atoms): 51 s on 16 vCPUs (AMD EPYC).", "PBEsol single point of a slab, in VASP, 2 runs (18 atoms): 387 to 466 s each on 16 vCPUs (AMD EPYC, Intel Xeon).", "PBEsol single point of a partly opened cut, in VASP (18 atoms): 67 s on 16 vCPUs (AMD EPYC).", "r²SCAN+rVV10 single point of the closed cell, in VASP (18 atoms): 128 s on 16 vCPUs (AMD EPYC).", "r²SCAN+rVV10 single point of a slab, in VASP, 2 runs (18 atoms): 825 to 1,358 s each on 16 vCPUs (AMD EPYC).", "r²SCAN+rVV10 single point of a partly opened cut, in VASP (18 atoms): 323 s on 16 vCPUs (AMD EPYC).", "HSE06 single point of the closed cell, in VASP (18 atoms): 261 s on 32 vCPUs (AMD EPYC).", "HSE06 single point of a slab, in VASP, 3 runs (18 to 72 atoms): 1,188 to 11,648 s each on 32 vCPUs (AMD EPYC, Intel Xeon).", "a search of faces in a wider cell on the learned potential PET-MAD, 8 runs (36 to 72 atoms): 701 to 10,451 s each on 16 vCPUs (AMD EPYC).", "r²SCAN relaxation of a slab, in VASP, 8 runs (36 to 72 atoms): 354 to 5,165 s each on 32 vCPUs (AMD EPYC, Intel Xeon).", "r²SCAN relaxation of a slab, from a shake, in VASP (72 atoms): 3,484 s on 32 vCPUs (AMD EPYC).", "r²SCAN single point of a slab, in VASP, 4 runs (72 atoms): 756 to 6,210 s each on 32 vCPUs (AMD EPYC, Intel Xeon).", "PBEsol single point of a slab, in VASP, 2 runs (72 atoms): 1,278 to 2,864 s each on 32 vCPUs (AMD EPYC, Intel Xeon).", "r²SCAN+rVV10 single point of a slab, in VASP, 2 runs (72 atoms): 1,117 to 7,198 s each on 32 vCPUs (AMD EPYC).", "r²SCAN phonons and stiffness of the unstrained crystal, in VASP (32 atoms): 1,236 s on 32 vCPUs (AMD EPYC)."]}